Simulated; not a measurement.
{"series": "Adsorption of the compounds SiX4 on bare wurtzite ZnO(10-10), beyond DFT", "what_changes": "the ligands", "about": "These values are gathered from the members' own records, and the series may have further members that aren't given here. A pair of members is compared in the methods that have both. The methods disagree on it if two put it in opposite orders, each by more than any stated margin, and it's otherwise too close to tell if one is within that margin. Signs are counted likewise. A percentage is null where the mean size is within the margin. Agreement between methods doesn't show that they're right.", "quantities": [{"quantity": "adsorption energy, in eV", "methods_and_checks": ["Plane-wave PAW DFT, with one adsorbate in a periodic slab's cell. A learned potential proposed the poses, r²SCAN+rVV10 relaxed the best, and the other functionals took its lowest structure, which they relaxed again on metals and left as it was elsewhere, so another form may be lower in them. Each value is for the lowest structure found in which the adsorbate stays whole, counted from the clean slab and the free adsorbate, and is negative for binding. A member that reacted in every start, or in effect in its lowest structure, is missing. Reactions weren't searched for and no barrier was calculated, so a member with no remark on a lower product may be only metastable too. Members can also differ in their cell, as each one's coverage shows, and unlike surfaces in their slab's thickness and in how fully they're ended. The methods beyond DFT are single points on r²SCAN+rVV10's structures. The RPA takes the whole slab and PBEsol's orbitals, and rSE adds renormalised single excitations. A CCSD(T)-corrected value is RPA+rSE's on the slab, or failing that r²SCAN+rVV10's, plus CCSD(T)'s difference from it on a capped cluster."], "members": [{"member": "SiH4", "note": "0.7 per nm²; H partly bonded to the surface's Zn at 1.88 Å; the search also met a lower product of a reaction, at -1.67 eV in r²SCAN+rVV10; in r²SCAN+rVV10 its class is unchecked against measurements; in RPA+rSE its class is unchecked against measurements", "RPA+rSE": -0.47, "RPA": -0.31, "r²SCAN+rVV10": -0.53, "rev-vdW-DF2": -0.44, "RPBE-D3": -0.53, "HSE06-D3": -0.56, "ωB97M-V": -0.5}, {"member": "SiCl4", "note": "0.7 per nm²; Cl partly bonded to the surface's Zn at 2.69 Å; the search also met a lower product of a reaction, at -2.75 eV in r²SCAN+rVV10; in r²SCAN+rVV10 its class is unchecked against measurements; in RPA+rSE its class is unchecked against measurements", "RPA+rSE": -0.67, "RPA": -0.46, "r²SCAN+rVV10": -0.72, "rev-vdW-DF2": -0.54, "RPBE-D3": -0.52, "HSE06-D3": -0.78, "ωB97M-V": -0.7}], "agreement": {"margin": 0.05, "all methods": {"on_each_member's_sign": {"agree": 2, "disagree": 0}, "on_each_pair's_order": {"agree": 0, "disagree": 0, "too_close_to_tell": 1}}, "RPA against RPA+rSE": {"on_each_member's_sign": {"agree": 2, "disagree": 0}, "on_each_pair's_order": {"agree": 1, "disagree": 0}, "mean_difference": 0.185, "mean_absolute_difference_as_percent_of_the_mean_size": 32.5, "mean_absolute_difference_in_changes_between_members_as_percent_of_their_mean_size": 25.0}, "r²SCAN+rVV10 against RPA+rSE": {"on_each_member's_sign": {"agree": 2, "disagree": 0}, "on_each_pair's_order": {"agree": 1, "disagree": 0}, "mean_difference": -0.055, "mean_absolute_difference_as_percent_of_the_mean_size": 9.6, "mean_absolute_difference_in_changes_between_members_as_percent_of_their_mean_size": 5.0}, "rev-vdW-DF2 against RPA+rSE": {"on_each_member's_sign": {"agree": 2, "disagree": 0}, "on_each_pair's_order": {"agree": 1, "disagree": 0}, "mean_difference": 0.08, "mean_absolute_difference_as_percent_of_the_mean_size": 14.0, "mean_absolute_difference_in_changes_between_members_as_percent_of_their_mean_size": 50.0}, "RPBE-D3 against RPA+rSE": {"on_each_member's_sign": {"agree": 2, "disagree": 0}, "on_each_pair's_order": {"agree": 0, "disagree": 0, "too_close_to_tell": 1}, "mean_difference": 0.045, "mean_absolute_difference_as_percent_of_the_mean_size": 18.4, "mean_absolute_difference_in_changes_between_members_as_percent_of_their_mean_size": 105.0}, "HSE06-D3 against RPA+rSE": {"on_each_member's_sign": {"agree": 2, "disagree": 0}, "on_each_pair's_order": {"agree": 1, "disagree": 0}, "mean_difference": -0.1, "mean_absolute_difference_as_percent_of_the_mean_size": 17.5, "mean_absolute_difference_in_changes_between_members_as_percent_of_their_mean_size": 10.0}, "ωB97M-V against RPA+rSE": {"on_each_member's_sign": {"agree": 2, "disagree": 0}, "on_each_pair's_order": {"agree": 1, "disagree": 0}, "mean_difference": -0.03, "mean_absolute_difference_as_percent_of_the_mean_size": 5.3, "mean_absolute_difference_in_changes_between_members_as_percent_of_their_mean_size": 0.0}}}]}